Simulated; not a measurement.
{"material": "amorphous Si₁₈Ge₉S₇₃", "family": "chalcogenide glasses", "design": {"Ge": 9, "As": 0, "Sb": 0, "Si": 18, "Ga": 0, "chalcogens": {"S": 100}}, "nominal_atomic_percent": {"Si": 18, "Ge": 9, "S": 73.0}, "method": "One small cell of this glass, which a learned potential quenched from the melt. r²SCAN-D3 in the DFT code relaxed the atoms without spin, in a cell whose volume the potential had set, and HSE06 was run on the result. A gap lies between a cell's highest filled and lowest empty levels at Γ. The gap without tail states leaves about four orbitals per hundred atoms out of each band. The formation energy is from the elements' crystals, with no correction. The quench is many orders of magnitude faster than any real melt's, and the glass has no hydrogen or pores, so a deposited film may be denser or lighter. This composition may crystallise or unmix when it is really melted. In tests r²SCAN-D3 lowered the potential's resting cells by 20 to 75 meV/atom, so the potential's structures are approximate.", "check_against_measurements": "None of these values has been checked against measurements.", "atoms_in_the_cell": {"Ge": 7, "S": 57, "Si": 14}, "shows_crystalline_order": false, "formation_energy_ev_per_atom": -0.425, "r2scan_gap_ev": 2.525, "r2scan_gap_without_tail_states_ev": 2.86, "hse06_gap_ev": 3.253, "hse06_gap_without_tail_states_ev": 3.655, "relaxation": {"converged": true, "steps": 17, "energy_change_ev": -1.271, "largest_force_left_ev_per_angstrom": 0.055}, "structure_from_the_learned_potential": {"cubic_cell_side_angstrom": 13.505, "positions_angstrom": {"Ge": [[9.731, 12.619, 8.275], [7.645, 10.287, 0.705], [2.814, 11.826, 12.914], [3.188, 11.176, 8.018], [7.069, 13.358, 4.381], [9.171, 7.405, 8.546], [6.116, 7.768, 12.318]], "S": [[3.653, 0.967, 11.12], [9.761, 12.1, 10.462], [2.994, 1.3, 7.684], [3.544, 4.498, 6.433], [5.046, 7.389, 0.772], [6.161, 11.682, 1.657], [13.067, 4.896, 10.495], [12.972, 0.6, 1.949], [1.615, 12.102, 9.311], [1.447, 7.585, 3.939], [11.118, 12.019, 4.393], [9.772, 11.015, 0.794], [11.687, 8.127, 2.166], [7.845, 0.354, 8.037], [7.271, 13.353, 2.143], [9.32, 10.821, 7.021], [5.212, 12.051, 8.252], [4.219, 9.213, 1.146], [5.215, 0.704, 5.275], [3.145, 11.423, 5.795], [4.353, 12.556, 11.483], [10.637, 8.127, 12.582], [8.43, 1.83, 6.77], [6.685, 11.295, 5.173], [10.911, 8.647, 9.199], [2.946, 4.015, 9.83], [11.673, 4.985, 0.312], [7.218, 3.029, 10.631], [1.344, 3.574, 12.867], [1.162, 4.338, 3.763], [2.909, 12.999, 1.315], [0.482, 3.786, 7.23], [2.198, 5.955, 2.978], [0.335, 11.015, 2.467], [12.892, 10.66, 7.191], [8.945, 0.941, 5.003], [10.881, 0.118, 11.265], [7.439, 8.666, 9.239], [6.87, 9.875, 12.157], [0.424, 13.344, 5.232], [8.18, 8.352, 1.724], [9.522, 5.402, 9.48], [6.163, 5.443, 8.718], [0.497, 7.098, 13.131], [2.873, 9.011, 8.447], [8.867, 2.542, 11.784], [1.042, 6.994, 5.894], [4.481, 8.167, 7.443], [11.001, 8.125, 5.795], [10.272, 1.894, 10.415], [2.952, 9.59, 13.071], [4.495, 7.509, 10.825], [0.395, 1.592, 10.055], [9.195, 7.242, 6.301], [0.629, 12.267, 12.601], [7.625, 6.117, 12.188], [11.54, 0.251, 7.645]], "Si": [[2.471, 3.359, 7.863], [13.406, 5.13, 12.591], [5.688, 7.475, 9.086], [10.102, 8.919, 0.982], [0.809, 12.642, 1.184], [11.057, 9.633, 7.332], [12.263, 12.424, 6.154], [1.106, 3.461, 10.757], [12.002, 7.092, 0.327], [2.206, 0.613, 9.545], [5.062, 12.254, 6.127], [1.551, 4.909, 5.78], [7.564, 5.112, 10.284], [12.942, 12.633, 3.501]]}}, "structure_relaxed_by_dft": {"cubic_cell_side_angstrom": 13.505, "positions_angstrom": {"Ge": [[9.617, 12.634, 8.394], [7.876, 10.515, 0.861], [2.786, 11.812, 13.02], [3.109, 11.031, 7.795], [7.006, 13.44, 4.356], [9.148, 7.405, 8.699], [6.084, 7.949, 12.547]], "S": [[3.769, 0.63, 10.891], [9.656, 12.046, 10.555], [2.937, 1.298, 7.531], [3.879, 4.377, 6.413], [4.995, 7.591, 0.975], [6.498, 12.23, 1.276], [13.006, 4.73, 10.513], [12.955, 0.739, 1.912], [1.496, 12.041, 8.997], [1.458, 6.844, 2.991], [10.96, 12.202, 4.278], [10.038, 11.104, 0.737], [11.806, 8.116, 2.181], [7.737, 0.37, 8.287], [7.579, 0.182, 2.202], [9.165, 10.92, 7.043], [5.147, 11.851, 8.022], [4.317, 9.43, 1.522], [5.08, 0.655, 5.177], [3.066, 11.23, 5.567], [4.204, 12.174, 11.34], [10.479, 7.98, 12.742], [8.121, 1.901, 6.98], [6.614, 11.286, 4.818], [10.961, 8.625, 9.076], [2.94, 3.969, 9.782], [11.797, 4.894, 0.422], [7.298, 3.062, 10.919], [1.458, 3.561, 12.824], [1.563, 3.789, 3.645], [2.876, 13.308, 1.172], [0.688, 4.029, 6.958], [2.483, 5.195, 2.403], [0.39, 11.212, 2.587], [12.713, 10.554, 6.843], [8.759, 1.039, 5.243], [10.877, 0.016, 11.36], [7.463, 8.682, 9.437], [7.032, 9.956, 12.38], [0.233, 0.009, 5.319], [8.301, 8.678, 2.067], [9.494, 5.533, 9.85], [6.065, 5.506, 9.073], [0.451, 7.088, 12.962], [2.755, 8.894, 8.378], [8.991, 2.733, 12.065], [2.033, 6.936, 5.008], [4.414, 7.99, 7.562], [10.591, 8.086, 5.725], [10.418, 1.912, 10.797], [2.642, 9.729, 0.34], [4.477, 8.083, 10.995], [0.425, 1.495, 9.998], [8.847, 7.241, 6.467], [0.586, 12.112, 12.651], [7.247, 6.044, 12.537], [11.37, 0.263, 7.648]], "Si": [[2.569, 3.379, 7.758], [13.446, 5.044, 12.585], [5.646, 7.587, 9.302], [10.191, 8.992, 1.097], [0.798, 12.764, 1.174], [10.846, 9.619, 7.194], [12.061, 12.476, 6.101], [1.12, 3.368, 10.72], [12.016, 7.027, 0.352], [2.215, 0.501, 9.365], [4.97, 12.132, 5.882], [2.009, 4.822, 5.47], [7.525, 5.179, 10.598], [12.852, 12.809, 3.502]]}}, "run_times": ["a learned potential's quench at 0.5 K/ps in LAMMPS, 4 melts to a run, 4 runs (400 atoms): 3,955 to 4,155 s each on 4 vCPUs (AMD EPYC, Intel Xeon).", "a learned potential's quench of 6 small cells in LAMMPS (78 atoms): 178 s on 4 vCPUs (AMD EPYC).", "r²SCAN-D3 relaxation, 6 runs (78 to 81 atoms): 61 to 177 s each on 16 vCPUs (AMD EPYC, Intel Xeon).", "r²SCAN-D3 single point, 6 runs (78 to 81 atoms): 6 to 22 s each on 16 vCPUs (AMD EPYC, Intel Xeon).", "HSE06 single point, 6 runs (78 to 81 atoms): 16 to 34 s each on 16 vCPUs (AMD EPYC, Intel Xeon)."]}